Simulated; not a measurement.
{"series": "Paramagnetic pairs with a vacancy of O in Hf₀.₅Zr₀.₅O₂ in hafnia's polar orthorhombic form, with Hf and Zr in alternate (001) planes, at the charge +3", "what_changes": "its partner (a small v is a vacancy)", "about": "These values are gathered from the members' own records, and the series may have further members that aren't given here. A pair of members is compared in the methods that have both. The methods disagree on it if two put it in opposite orders, each by more than any stated margin, and it's otherwise too close to tell if one is within that margin. Signs are counted likewise. A percentage is null where the mean size is within the margin. Agreement between methods doesn't show that they're right.", "quantities": [{"quantity": "the principal hyperfine coupling of ¹⁷⁷Hf, for the shell and along the axis where it's largest in HSE06, in MHz", "methods_and_checks": ["These are calculated by DFT in VASP, in HSE06, a dielectric-dependent PBE0, r²SCAN and PBEsol, all at HSE06's static structure, with no spin–orbit coupling. Even in the hybrids, a small isotropic part can be off by tens of per cent or more for that reason, as each record's tests on radicals show. Each cell has one k-point. For the same spin density a coupling goes as 1/S. Against measured couplings, HSE06's median error in size was 7% for nuclei other than transition-metal guests' own, which passed our check, and 39% for those, which missed it: d³ and d⁵ ions were too small, and the d⁷ and d⁸ ions of Co, Ni and Cu too large."], "members": [{"member": "C_O, S = 1/2", "note": "on site 1 of O's 4 kinds (1 Hf and 2 Zr at a mean 2.11 Å in the crystal) and site 2 of O's 4 kinds (2 Hf and 1 Zr at a mean 2.11 Å in the crystal); a small coupling of Zr is rough", "HSE06": 152.0, "DD-PBE0": 151.0, "r²SCAN": 144.0, "PBEsol": 139.0}, {"member": "W_Hf, S = 1/2", "note": "on site 3 of O's 4 kinds (2 Hf and 2 Zr at a mean 2.19 Å in the crystal); a small coupling of Zr is rough; the PAW file's error in its metal's a is large", "HSE06": 5.82, "DD-PBE0": 5.71, "r²SCAN": 4.85, "PBEsol": 3.34}], "agreement": {"margin": 1.0, "all methods": {"on_each_member's_sign": {"agree": 2, "disagree": 0}, "on_each_pair's_order": {"agree": 1, "disagree": 0}}, "DD-PBE0 against HSE06": {"on_each_member's_sign": {"agree": 2, "disagree": 0}, "on_each_pair's_order": {"agree": 1, "disagree": 0}, "mean_difference": -0.555, "mean_absolute_difference_as_percent_of_the_mean_size": 0.7, "mean_absolute_difference_in_changes_between_members_as_percent_of_their_mean_size": 0.6}, "r²SCAN against HSE06": {"on_each_member's_sign": {"agree": 2, "disagree": 0}, "on_each_pair's_order": {"agree": 1, "disagree": 0}, "mean_difference": -4.49, "mean_absolute_difference_as_percent_of_the_mean_size": 5.7, "mean_absolute_difference_in_changes_between_members_as_percent_of_their_mean_size": 4.8}, "PBEsol against HSE06": {"on_each_member's_sign": {"agree": 2, "disagree": 0}, "on_each_pair's_order": {"agree": 1, "disagree": 0}, "mean_difference": -7.74, "mean_absolute_difference_as_percent_of_the_mean_size": 9.8, "mean_absolute_difference_in_changes_between_members_as_percent_of_their_mean_size": 7.2}}}, {"quantity": "the principal hyperfine coupling of ¹⁷O, for the shell and along the axis where it's largest in HSE06, in MHz", "methods_and_checks": ["These are calculated by DFT in VASP, in HSE06, a dielectric-dependent PBE0, r²SCAN and PBEsol, all at HSE06's static structure, with no spin–orbit coupling. Even in the hybrids, a small isotropic part can be off by tens of per cent or more for that reason, as each record's tests on radicals show. Each cell has one k-point. For the same spin density a coupling goes as 1/S. Against measured couplings, HSE06's median error in size was 7% for nuclei other than transition-metal guests' own, which passed our check, and 39% for those, which missed it: d³ and d⁵ ions were too small, and the d⁷ and d⁸ ions of Co, Ni and Cu too large."], "members": [{"member": "C_O, S = 1/2", "note": "on site 1 of O's 4 kinds (1 Hf and 2 Zr at a mean 2.11 Å in the crystal) and site 2 of O's 4 kinds (2 Hf and 1 Zr at a mean 2.11 Å in the crystal); a small coupling of Zr is rough", "HSE06": -40.9, "DD-PBE0": -40.1, "r²SCAN": -49.5, "PBEsol": -34.7}, {"member": "W_Hf, S = 1/2", "note": "on site 3 of O's 4 kinds (2 Hf and 2 Zr at a mean 2.19 Å in the crystal); a small coupling of Zr is rough; the PAW file's error in its metal's a is large", "HSE06": -19.7, "DD-PBE0": -19.3, "r²SCAN": -23.8, "PBEsol": -16.4}], "agreement": {"margin": 1.0, "all methods": {"on_each_member's_sign": {"agree": 2, "disagree": 0}, "on_each_pair's_order": {"agree": 1, "disagree": 0}}, "DD-PBE0 against HSE06": {"on_each_member's_sign": {"agree": 2, "disagree": 0}, "on_each_pair's_order": {"agree": 1, "disagree": 0}, "mean_difference": 0.6, "mean_absolute_difference_as_percent_of_the_mean_size": 2.0, "mean_absolute_difference_in_changes_between_members_as_percent_of_their_mean_size": 1.9}, "r²SCAN against HSE06": {"on_each_member's_sign": {"agree": 2, "disagree": 0}, "on_each_pair's_order": {"agree": 1, "disagree": 0}, "mean_difference": -6.35, "mean_absolute_difference_as_percent_of_the_mean_size": 21.0, "mean_absolute_difference_in_changes_between_members_as_percent_of_their_mean_size": 21.2}, "PBEsol against HSE06": {"on_each_member's_sign": {"agree": 2, "disagree": 0}, "on_each_pair's_order": {"agree": 1, "disagree": 0}, "mean_difference": 4.75, "mean_absolute_difference_as_percent_of_the_mean_size": 15.7, "mean_absolute_difference_in_changes_between_members_as_percent_of_their_mean_size": 13.7}}}, {"quantity": "the principal hyperfine coupling of ⁹¹Zr, for the shell and along the axis where it's largest in HSE06, in MHz", "methods_and_checks": ["These are calculated by DFT in VASP, in HSE06, a dielectric-dependent PBE0, r²SCAN and PBEsol, all at HSE06's static structure, with no spin–orbit coupling. Even in the hybrids, a small isotropic part can be off by tens of per cent or more for that reason, as each record's tests on radicals show. Each cell has one k-point. For the same spin density a coupling goes as 1/S. Against measured couplings, HSE06's median error in size was 7% for nuclei other than transition-metal guests' own, which passed our check, and 39% for those, which missed it: d³ and d⁵ ions were too small, and the d⁷ and d⁸ ions of Co, Ni and Cu too large."], "members": [{"member": "C_O, S = 1/2", "note": "on site 1 of O's 4 kinds (1 Hf and 2 Zr at a mean 2.11 Å in the crystal) and site 2 of O's 4 kinds (2 Hf and 1 Zr at a mean 2.11 Å in the crystal); a small coupling of Zr is rough", "HSE06": -28.3, "DD-PBE0": -28.5, "r²SCAN": -26.2, "PBEsol": -30.4}, {"member": "W_Hf, S = 1/2", "note": "on site 3 of O's 4 kinds (2 Hf and 2 Zr at a mean 2.19 Å in the crystal); a small coupling of Zr is rough; the PAW file's error in its metal's a is large", "HSE06": -28.0, "DD-PBE0": -28.9, "r²SCAN": -25.4, "PBEsol": -32.6}], "agreement": {"margin": 1.0, "all methods": {"on_each_member's_sign": {"agree": 2, "disagree": 0}, "on_each_pair's_order": {"agree": 0, "disagree": 0, "too_close_to_tell": 1}}, "DD-PBE0 against HSE06": {"on_each_member's_sign": {"agree": 2, "disagree": 0}, "on_each_pair's_order": {"agree": 0, "disagree": 0, "too_close_to_tell": 1}, "mean_difference": -0.55, "mean_absolute_difference_as_percent_of_the_mean_size": 2.0, "mean_absolute_difference_in_changes_between_members_as_percent_of_their_mean_size": null}, "r²SCAN against HSE06": {"on_each_member's_sign": {"agree": 2, "disagree": 0}, "on_each_pair's_order": {"agree": 0, "disagree": 0, "too_close_to_tell": 1}, "mean_difference": 2.35, "mean_absolute_difference_as_percent_of_the_mean_size": 8.3, "mean_absolute_difference_in_changes_between_members_as_percent_of_their_mean_size": null}, "PBEsol against HSE06": {"on_each_member's_sign": {"agree": 2, "disagree": 0}, "on_each_pair's_order": {"agree": 0, "disagree": 0, "too_close_to_tell": 1}, "mean_difference": -3.35, "mean_absolute_difference_as_percent_of_the_mean_size": 11.9, "mean_absolute_difference_in_changes_between_members_as_percent_of_their_mean_size": null}}}]}